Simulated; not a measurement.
{"material": "amorphous Al₅₄Mg₂₈Ti₁₀Si₈ oxide", "family": "silicate, aluminate and oxynitride glasses", "design": {"Al": 54, "Mg": 28, "Sr": 0, "La": 0, "Y": 0, "Sc": 0, "Ta": 0, "Ti": 10, "nitrogen": 0}, "nominal_atomic_percent": {"Al": 22.04, "Mg": 11.43, "Ti": 4.08, "Si": 3.27, "O": 59.18}, "method": "One small cell of this glass, which a learned potential quenched from the melt. r²SCAN in the DFT code relaxed the atoms without spin, in a cell whose volume the potential had set, and HSE06 was run on the result. A gap lies between a cell's highest filled and lowest empty levels at Γ, so tail and defect states count. The formation energy is from the elements' crystals and O₂ and N₂ molecules, with no correction. The quench is many orders of magnitude faster than any real melt's, and the glass has no hydrogen or pores, so a deposited film may be denser or lighter. This composition may crystallise or unmix when it is really melted.", "check_against_measurements": "None of these values has been checked against measurements.", "atoms_in_the_cell": {"Al": 18, "Mg": 10, "O": 49, "Si": 3, "Ti": 3}, "shows_crystalline_order": false, "formation_energy_ev_per_atom": -3.053, "r2scan_gap_ev": 3.543, "hse06_gap_ev": 4.901, "relaxation": {"converged": true, "steps": 7, "energy_change_ev": -0.097, "largest_force_left_ev_per_angstrom": 0.024}, "structure_from_the_learned_potential": {"cubic_cell_side_angstrom": 9.97, "positions_angstrom": {"Al": [[1.755, 5.376, 1.111], [9.129, 3.828, 4.019], [1.384, 3.339, 8.88], [9.614, 3.042, 1.164], [0.558, 9.444, 3.667], [0.434, 4.638, 6.782], [5.614, 7.799, 8.152], [1.644, 9.522, 8.036], [5.761, 3.375, 7.973], [6.509, 2.338, 0.896], [3.142, 7.889, 9.798], [0.08, 1.794, 6.18], [1.832, 0.875, 0.811], [6.986, 5.79, 4.444], [0.118, 6.844, 9.176], [3.818, 2.865, 0.718], [5.449, 7.411, 2.154], [3.439, 5.659, 7.471]], "Mg": [[1.451, 7.668, 6.242], [2.826, 0.305, 5.285], [1.978, 2.549, 3.615], [4.491, 3.488, 5.446], [2.851, 8.463, 2.718], [4.739, 1.216, 3.247], [9.008, 1.383, 8.627], [9.318, 6.882, 2.507], [7.428, 5.363, 0.442], [7.238, 9.149, 3.538]], "O": [[3.877, 6.708, 3.36], [7.442, 5.822, 6.094], [5.612, 8.135, 6.446], [1.408, 9.679, 2.147], [1.214, 6.089, 2.617], [1.949, 4.751, 7.817], [6.238, 7.403, 3.911], [7.905, 3.424, 1.017], [0.692, 4.228, 0.315], [5.322, 2.828, 9.591], [0.872, 0.882, 4.75], [0.277, 3.444, 5.391], [1.67, 8.173, 4.336], [2.642, 2.31, 9.458], [9.349, 5.742, 7.877], [4.56, 4.39, 7.233], [4.042, 6.978, 8.535], [9.04, 8.61, 3.469], [8.445, 5.407, 3.544], [2.384, 9.511, 9.628], [7.499, 0.893, 9.914], [5.984, 2.395, 6.504], [0.872, 5.896, 5.558], [0.236, 1.611, 0.322], [6.502, 0.726, 4.435], [4.147, 9.29, 4.038], [5.671, 0.813, 1.504], [0.609, 8.068, 8.011], [7.726, 2.991, 4.552], [0.658, 0.824, 7.536], [7.21, 4.297, 8.36], [4.065, 8.053, 1.265], [3.577, 1.954, 4.712], [9.036, 6.564, 0.571], [5.869, 5.775, 1.669], [2.947, 1.792, 1.919], [2.96, 4.357, 3.93], [0.005, 3.125, 7.795], [3.313, 4.571, 1.179], [5.619, 9.145, 9.208], [8.351, 1.282, 6.439], [2.764, 9.11, 6.777], [1.773, 6.743, 0.004], [6.761, 8.545, 1.597], [6.976, 6.776, 8.57], [0.193, 3.13, 2.798], [5.218, 3.104, 2.119], [5.561, 4.761, 4.315], [3.314, 6.544, 5.903]], "Si": [[7.133, 1.809, 5.472], [6.413, 9.732, 0.49], [7.707, 5.669, 7.639]], "Ti": [[4.593, 7.797, 5.049], [2.17, 5.987, 4.224], [4.625, 4.761, 2.708]]}}, "structure_relaxed_by_dft": {"cubic_cell_side_angstrom": 9.97, "positions_angstrom": {"Al": [[1.755, 5.364, 1.12], [9.138, 3.842, 4.014], [1.385, 3.348, 8.886], [9.621, 3.023, 1.173], [0.575, 9.446, 3.685], [0.436, 4.631, 6.778], [5.605, 7.829, 8.144], [1.628, 9.499, 8.035], [5.763, 3.388, 7.969], [6.514, 2.321, 0.877], [3.127, 7.889, 9.808], [0.083, 1.776, 6.186], [1.839, 0.864, 0.818], [6.992, 5.746, 4.426], [0.112, 6.823, 9.176], [3.812, 2.86, 0.7], [5.43, 7.406, 2.17], [3.443, 5.682, 7.471]], "Mg": [[1.436, 7.682, 6.217], [2.878, 0.322, 5.327], [1.973, 2.525, 3.627], [4.493, 3.5, 5.454], [2.847, 8.45, 2.738], [4.76, 1.226, 3.264], [9.014, 1.358, 8.655], [9.332, 6.917, 2.497], [7.446, 5.337, 0.449], [7.246, 9.145, 3.589]], "O": [[3.891, 6.703, 3.339], [7.441, 5.747, 6.082], [5.576, 8.152, 6.437], [1.425, 9.685, 2.166], [1.203, 6.077, 2.618], [1.949, 4.775, 7.822], [6.25, 7.379, 3.919], [7.91, 3.405, 1.021], [0.685, 4.224, 0.321], [5.327, 2.819, 9.58], [0.915, 0.882, 4.767], [0.266, 3.435, 5.396], [1.676, 8.16, 4.326], [2.647, 2.314, 9.433], [9.336, 5.731, 7.868], [4.56, 4.407, 7.236], [4.039, 6.995, 8.543], [9.05, 8.634, 3.469], [8.457, 5.423, 3.515], [2.368, 9.501, 9.622], [7.493, 0.876, 9.934], [5.984, 2.43, 6.485], [0.88, 5.885, 5.549], [0.242, 1.599, 0.335], [6.51, 0.771, 4.409], [4.165, 9.274, 4.06], [5.642, 0.83, 1.501], [0.611, 8.036, 8.009], [7.706, 3.041, 4.534], [0.615, 0.785, 7.549], [7.202, 4.318, 8.395], [4.057, 8.065, 1.27], [3.595, 1.969, 4.702], [9.015, 6.574, 0.57], [5.876, 5.778, 1.669], [2.958, 1.799, 1.909], [2.944, 4.367, 3.923], [0.024, 3.118, 7.793], [3.311, 4.563, 1.172], [5.611, 9.161, 9.217], [8.345, 1.306, 6.414], [2.729, 9.105, 6.774], [1.759, 6.743, 0.024], [6.736, 8.556, 1.628], [6.974, 6.809, 8.526], [0.198, 3.112, 2.805], [5.239, 3.13, 2.1], [5.541, 4.752, 4.3], [3.33, 6.544, 5.893]], "Si": [[7.136, 1.845, 5.458], [6.394, 9.731, 0.515], [7.699, 5.671, 7.633]], "Ti": [[4.604, 7.773, 5.03], [2.174, 5.981, 4.217], [4.639, 4.754, 2.686]]}}, "run_times": ["a learned potential's quench at 7 K/ps in LAMMPS, 4 melts to a run, 4 runs (399 to 400 atoms): 3,070 to 3,106 s each on 4 vCPUs (AMD EPYC).", "a learned potential's quench of 6 small cells in LAMMPS (81 atoms): 233 s on 4 vCPUs (AMD EPYC).", "r²SCAN relaxation, 6 runs (81 to 83 atoms): 24 to 71 s each on 16 vCPUs (AMD EPYC, Intel Xeon).", "r²SCAN single point, 6 runs (81 to 83 atoms): 6 to 14 s each on 16 vCPUs (AMD EPYC, Intel Xeon).", "HSE06 single point, 6 runs (81 to 83 atoms): 12 to 31 s each on 16 vCPUs (AMD EPYC, Intel Xeon)."]}